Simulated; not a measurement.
{"series": "Paramagnetic Li on a cation's site, where that cation's formal charge and the defect's charge add to +2, with S = 1/2", "what_changes": "the host or the site, and with them perhaps the atom that holds the spin", "about": "These values are gathered from the members' own records, and the series may have further members that aren't given here. A pair of members is compared in the methods that have both. The methods disagree on it if two put it in opposite orders, each by more than any stated margin, and it's otherwise too close to tell if one is within that margin. Signs are counted likewise. A percentage is null where the mean size is within the margin. Agreement between methods doesn't show that they're right.", "quantities": [{"quantity": "the isotropic hyperfine coupling of ⁷Li, in MHz", "methods_and_checks": ["These are calculated by DFT in VASP, in HSE06, a dielectric-dependent PBE0, r²SCAN and PBEsol, all at HSE06's static structure, with no spin–orbit coupling. Even in the hybrids, a small isotropic part can be off by tens of per cent or more for that reason, as each record's tests on radicals show. Each cell has one k-point. For the same spin density a coupling goes as 1/S. Against measured couplings, HSE06's median error in size was 7% for nuclei other than transition-metal guests' own, which passed our check, and 39% for those, which missed it: d³ and d⁵ ions were too small, and the d⁷ and d⁸ ions of Co, Ni and Cu too large."], "members": [{"member": "Li_Al(-1) in wurtzite AlN", "HSE06": -7.27, "DD-PBE0": -7.21, "PBEsol": 2.3}, {"member": "Li_Al(-1) in α-Al₂O₃", "HSE06": -2.39, "DD-PBE0": -2.36, "PBEsol": -1.5}, {"member": "Li_Ga(-1) in wurtzite GaN", "HSE06": -6.51, "DD-PBE0": -6.41, "PBEsol": -0.29}, {"member": "Li_Ga(-1) in zinc-blende GaP", "HSE06": -3.43, "DD-PBE0": -2.15, "PBEsol": -1.44}, {"member": "Li_Ga(-1) in β-Ga₂O₃", "note": "on site 1 of Ga's 2 kinds (4 O at a mean 1.84 Å in the crystal)", "HSE06": -2.62, "DD-PBE0": -2.56, "PBEsol": -2.97}, {"member": "Li_Hf(-2) in monoclinic HfO₂", "note": "never the lowest charge", "HSE06": -1.69, "DD-PBE0": -1.69, "PBEsol": -1.55}, {"member": "Li_In(-1) in bixbyite In₂O₃", "note": "on site 2 of In's 2 kinds (6 O at a mean 2.19 Å in the crystal); never the lowest charge", "HSE06": -1.76, "DD-PBE0": -1.81, "PBEsol": -1.17}, {"member": "Li_In(-1) in zinc-blende InP", "HSE06": -3.63, "DD-PBE0": -2.7, "PBEsol": -1.53}, {"member": "Li_Mg(0) in rock-salt MgO", "HSE06": -5.88, "DD-PBE0": -5.94, "PBEsol": -2.03}, {"member": "Li_Zn(0) in crystalline InGaZnO₄, with Ga and Zn ordered in rows", "HSE06": -2.91, "DD-PBE0": -2.92, "PBEsol": -1.88}, {"member": "Li_Zr(-2) in monoclinic ZrO₂", "note": "a small coupling of Zr is rough; never the lowest charge", "HSE06": -1.72, "DD-PBE0": -1.7, "PBEsol": -1.51}], "agreement": {"margin": 1.0, "all methods": {"on_each_member's_sign": {"agree": 9, "disagree": 1, "too_close_to_tell": 1}, "on_each_pair's_order": {"agree": 0, "disagree": 17, "too_close_to_tell": 38}}, "DD-PBE0 against HSE06": {"on_each_member's_sign": {"agree": 11, "disagree": 0}, "on_each_pair's_order": {"agree": 29, "disagree": 0, "too_close_to_tell": 26}, "mean_difference": 0.215, "mean_absolute_difference_as_percent_of_the_mean_size": 6.5, "mean_absolute_difference_in_changes_between_members_as_percent_of_their_mean_size": 17.7}, "PBEsol against HSE06": {"on_each_member's_sign": {"agree": 9, "disagree": 1, "too_close_to_tell": 1}, "on_each_pair's_order": {"agree": 0, "disagree": 17, "too_close_to_tell": 38}, "mean_difference": 2.39, "mean_absolute_difference_as_percent_of_the_mean_size": 67.7, "mean_absolute_difference_in_changes_between_members_as_percent_of_their_mean_size": 141.9}}}, {"quantity": "the net spin in the space that is nearer to the guest than to any other atom, in electrons", "methods_and_checks": ["These are calculated by DFT in VASP, in HSE06, a dielectric-dependent PBE0, r²SCAN and PBEsol, all at HSE06's static structure, with no spin–orbit coupling. Even in the hybrids, a small isotropic part can be off by tens of per cent or more for that reason, as each record's tests on radicals show. Each cell has one k-point. For the same spin density a coupling goes as 1/S. Against measured couplings, HSE06's median error in size was 7% for nuclei other than transition-metal guests' own, which passed our check, and 39% for those, which missed it: d³ and d⁵ ions were too small, and the d⁷ and d⁸ ions of Co, Ni and Cu too large."], "members": [{"member": "Li_Al(-1) in wurtzite AlN", "HSE06": 0.018, "DD-PBE0": 0.018, "r²SCAN": 0.016, "PBEsol": 0.019}, {"member": "Li_Al(-1) in α-Al₂O₃", "HSE06": 0.002, "DD-PBE0": 0.002, "r²SCAN": 0.0, "PBEsol": 0.002}, {"member": "Li_Ga(-1) in wurtzite GaN", "HSE06": 0.018, "DD-PBE0": 0.017, "r²SCAN": 0.014, "PBEsol": 0.015}, {"member": "Li_Ga(-1) in zinc-blende GaP", "HSE06": 0.059, "DD-PBE0": 0.049, "r²SCAN": 0.048, "PBEsol": 0.039}, {"member": "Li_Ga(-1) in β-Ga₂O₃", "note": "on site 1 of Ga's 2 kinds (4 O at a mean 1.84 Å in the crystal)", "HSE06": -0.001, "DD-PBE0": -0.001, "r²SCAN": -0.003, "PBEsol": -0.003}, {"member": "Li_Hf(-2) in monoclinic HfO₂", "note": "never the lowest charge", "HSE06": -0.003, "DD-PBE0": -0.003, "r²SCAN": -0.004, "PBEsol": -0.003}, {"member": "Li_In(-1) in bixbyite In₂O₃", "note": "on site 2 of In's 2 kinds (6 O at a mean 2.19 Å in the crystal); never the lowest charge", "HSE06": -0.001, "DD-PBE0": -0.001, "r²SCAN": -0.002, "PBEsol": -0.001}, {"member": "Li_In(-1) in zinc-blende InP", "HSE06": 0.05, "DD-PBE0": 0.041, "r²SCAN": 0.038, "PBEsol": 0.032}, {"member": "Li_Mg(0) in rock-salt MgO", "HSE06": -0.002, "DD-PBE0": 0.0, "r²SCAN": -0.001, "PBEsol": 0.001}, {"member": "Li_Zn(0) in crystalline InGaZnO₄, with Ga and Zn ordered in rows", "HSE06": -0.005, "DD-PBE0": -0.005, "r²SCAN": -0.005, "PBEsol": -0.003}, {"member": "Li_Zr(-2) in monoclinic ZrO₂", "note": "a small coupling of Zr is rough; never the lowest charge", "HSE06": -0.003, "DD-PBE0": -0.003, "r²SCAN": -0.004, "PBEsol": -0.003}], "agreement": {"margin": 0.02, "all methods": {"on_each_member's_sign": {"agree": 2, "disagree": 0, "too_close_to_tell": 9}, "on_each_pair's_order": {"agree": 16, "disagree": 0, "too_close_to_tell": 39}}, "DD-PBE0 against HSE06": {"on_each_member's_sign": {"agree": 2, "disagree": 0, "too_close_to_tell": 9}, "on_each_pair's_order": {"agree": 22, "disagree": 0, "too_close_to_tell": 33}, "mean_difference": -0.00164, "mean_absolute_difference_as_percent_of_the_mean_size": null, "mean_absolute_difference_in_changes_between_members_as_percent_of_their_mean_size": 15.5}, "r²SCAN against HSE06": {"on_each_member's_sign": {"agree": 2, "disagree": 0, "too_close_to_tell": 9}, "on_each_pair's_order": {"agree": 19, "disagree": 0, "too_close_to_tell": 36}, "mean_difference": -0.00318, "mean_absolute_difference_as_percent_of_the_mean_size": null, "mean_absolute_difference_in_changes_between_members_as_percent_of_their_mean_size": 19.0}, "PBEsol against HSE06": {"on_each_member's_sign": {"agree": 2, "disagree": 0, "too_close_to_tell": 9}, "on_each_pair's_order": {"agree": 18, "disagree": 0, "too_close_to_tell": 37}, "mean_difference": -0.00336, "mean_absolute_difference_as_percent_of_the_mean_size": null, "mean_absolute_difference_in_changes_between_members_as_percent_of_their_mean_size": 33.1}}}]}